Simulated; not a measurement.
{"material": "P2/c LuTaO₄(010) on Ibam SiSe₂(110)", "family": "junctions of semiconductors and insulators", "design": {"substrate": "SiSe2", "film": "LuTaO4", "fit": 1}, "method": "One abrupt interface between two stoichiometric slabs in vacuum, at 0 K, with the film strained to the substrate. Indices are on the axes of each space group's standard setting. Each crystal was relaxed beforehand in r²SCAN+rVV10 in VASP. The learned potential PET-MAD ranked its faces and endings, and with D3 chose the arrangement, and but for magnetic metals and some other magnets set the film's thinning and inner displacements and each slab's far face, which DFT holds as they are. r²SCAN+rVV10 in our DFT code (PAW, 480 eV, dipole correction) relaxed up to 6 Å on each side of the interface, and the same atoms of each slab alone, for up to three pairs of endings. The values are those of the pair with the highest work of separation less the cost of its two cuts, which is the potential's less what the bare slabs gain in DFT. Band edges are those of the unstrained bulk crystals in HSE06, plus any spin–orbit shift from r²SCAN in VASP, lined up by the atoms' potentials in each slab's middle, and followed to the interface along any field there.", "check_against_measurements": {"summary": "The valence offsets were compared with published measurements on 103 pairs, whatever face was measured, and the conduction offsets on 40, many of them derived from measured gaps. They were 0.91 and 0.93 eV off (root mean square). Half of the valence offsets were within 0.38 eV, but 19 missed by over 1 eV, and the worst by 3.9 eV. Sorted afterwards, those with a face that is said to be made neutral by a partly filled plane, or with a warning of a field, did no better than predicting no change, and those with a gap of over 6 eV were about 1.2 eV off. The work and the dipole are unchecked. About a fifth of the library was added after this comparison: most of its magnets, ordered alloys and semimetals, every crystal of over 24 atoms, and those with Pr, Nd or a noble gas.", "properties": {"valence offset": {"bar": "missed, with a mean error in a change of 0.92 eV, against a bar of 0.35 and 1.76 for predicting no change", "least_change_taken_as_resolved": "0.95 eV"}, "conduction offset": {"bar": "missed, with a mean error in a change of 0.70 eV, against a bar of 0.35 and 1.42 for predicting no change", "least_change_taken_as_resolved": "0.95 eV"}}}, "known_limit": "Where our DFT code holds a lanthanide's 4f shell in the core, it uses pslibrary's PAW files with an added f projector. That projector was set by agreement with VASP, so a repeat in VASP isn't wholly independent. Our DFT code often warns that a k-mesh, which is shifted off Γ, lacks the crystal's symmetry. For 107 bulk crystals with that warning, the HSE06 gaps were within 0.1 eV of VASP's. Its effect on the slabs is untested.", "warnings": ["The 4f electrons of Lu are held in the core, as for a trivalent atom, by pslibrary's PAW files with an added f projector that was set by agreement with VASP.", "Nothing tests how far the two crystals would react in time, or whether this interface could be grown. Other faces, endings or oxygen contents can give very different values."], "substrate": {"formula": "SiSe2", "space_group": "Ibam", "lattice_lengths_A": [6.008, 9.642, 5.851], "face": "(110)", "cells_in_the_ending": 1, "outer_planes_before_relaxing": "Se, Se at 1.3 Å, Si₂ at 1.7 Å, Se at 2.2 Å", "on_the_relaxed_bare_face": "each element's outermost atom lies at a depth of 0.0 Å for Se and 1.7 Å for Si", "hse06_gap_eV": 2.66, "r2scan_rvv10_gap_without_spin_orbit_coupling_eV": 2.04, "spin_orbit_coupling_included": true, "bare_ionisation_energy_eV": 6.19, "bare_electron_affinity_eV": 3.53}, "film": {"formula": "LuTaO4", "space_group": "P2/c", "lattice_lengths_A": [5.021, 5.373, 5.188], "face": "(010)", "cells_in_the_ending": 1, "outer_planes_before_relaxing": "O₂, Lu at 0.8 Å, Ta at 1.2 Å, O₂ at 1.9 Å", "on_the_relaxed_bare_face": "each element's outermost atom lies at a depth of 0.0 Å for O, 1.0 Å for Lu and 1.1 Å for Ta", "note": "The lattice lengths are the unstrained crystal's, and the bare levels the strained film's.", "hse06_gap_eV": 5.71, "r2scan_rvv10_gap_without_spin_orbit_coupling_eV": 4.63, "spin_orbit_coupling_included": true, "bare_ionisation_energy_eV": 8.84, "bare_electron_affinity_eV": 3.13}, "fit": "4 cells of LuTaO₄(010) on 3 of SiSe₂(110), with [201] along [1-13], in 99.7 Å² and 264 atoms; the film is strained by +0.8% and −4.6% in the plane and +1.1% along its normal", "values": {"valence_offset_eV": -2.22, "conduction_offset_eV": 0.83, "work_of_separation_J_per_m2": 0.19, "shortest_distance_across_A": 2.88, "interface_dipole_eV": 0.43, "alignment": "straddling (type I), with the lower conduction edge in SiSe₂ and the higher valence edge in SiSe₂"}, "standard_errors": {}, "definitions": {"valence_offset_eV": "The film's valence edge less the substrate's.", "conduction_offset_eV": "The film's conduction edge less the substrate's.", "work_of_separation_J_per_m2": "The energy to part the interface into two relaxed slabs, with the film still strained.", "shortest_distance_across_A": "The shortest distance between an atom of the substrate and one of the film.", "interface_dipole_eV": "How far joining raises the film's levels against the substrate's, from where a common vacuum level puts them."}, "search": ["the learned potential PET-MAD, with D3's dispersion, relaxed 32 placings, and has a work of separation of 0.22 J/m² for this one", "SiSe₂ ends, before relaxing and in one cell of its face, in Se, Se at 1.3 Å, Si₂ at 1.7 Å, Se at 2.2 Å", "LuTaO₄ ends, before relaxing and in one cell of its face, in O₂, Lu at 0.8 Å, Ta at 1.2 Å, O₂ at 1.9 Å"], "other_endings": [], "bonding": "shortest distance across 2.88 Å (O–Se, the film's atom first); contacts within 1.17 times their covalent radii and 0.7 Å of both atoms' shortest: Lu–Se 2.0 per nm² at 3.19–3.33 Å", "structure": {"cell_A": [[-8.776, -5.68, 0.0], [8.776, -5.68, 0.0], [0.0, 0.0, 56.0]], "symbols": "Se Se Si Si Se Se Se Se Si Si Se Se Se Se Si Si Se Se Se Se Si Si Se Se Se Se Si Si Se Se Se Se Si Si Se Se Se Se Si Si Se Se Se Se Si Si Se Se Se Se Si Si Se Se Se Se Si Si Se Se Se Se Si Si Se Se Se Se Si Si Se Se O O Lu Ta O O O O Ta Lu O O O O Lu Ta O O O O Ta Lu O O O O Lu Ta O O O O Ta Lu O O O O Lu Ta O O O O Ta Lu O O O O Lu Ta O O O O Ta Lu O O O O Lu Ta O O O O Ta Lu O O O O Lu Ta O O O O Ta Lu O O O O Lu Ta O O O O Ta Lu O O O O Lu Ta O O O O Ta Lu O O O O Lu Ta O O O O Ta Lu O O O O Lu Ta O O O O Ta Lu O O O O Lu Ta O O O O Ta Lu O O O O Lu Ta O O O O Ta Lu O O O O Lu Ta O O O O Ta Lu O O O O Lu Ta O O O O Ta Lu O O O O Lu Ta O O O O Ta Lu O O", "substrate_atoms": 72, "positions_from_the_learned_potential_A": [[-2.94, -2.11, 6.95], [-0.02, -0.12, 8.29], [4.37, -7.51, 8.67], [-1.48, -1.83, 8.68], [-0.02, -3.54, 9.03], [5.83, -7.23, 10.4], [-2.93, -5.34, 12.07], [0.0, -3.31, 13.34], [1.46, -5.01, 13.79], [-1.46, -5.01, 13.79], [5.85, -6.7, 14.25], [-2.93, -4.67, 15.51], [0.0, -2.84, 17.17], [5.85, -6.49, 18.44], [-1.46, -2.5, 18.89], [4.39, -8.18, 18.89], [-2.93, -4.2, 19.35], [0.0, -2.17, 20.61], [5.64, -5.96, 22.4], [-2.99, -3.98, 23.58], [-1.5, -5.62, 24.06], [1.49, -5.58, 24.34], [-0.0, -1.74, 24.22], [-0.16, -5.15, 25.85], [2.91, -2.11, 6.95], [-2.94, -5.8, 8.29], [1.44, -1.83, 8.67], [-4.41, -7.51, 8.68], [-2.95, -9.22, 9.03], [-5.87, -7.23, 10.4], [2.93, -5.34, 12.07], [-2.93, -8.99, 13.34], [7.31, -5.01, 13.79], [4.39, -5.01, 13.79], [-5.85, -6.7, 14.25], [2.93, -4.67, 15.51], [-2.93, -8.52, 17.17], [-5.85, -6.49, 18.44], [-4.39, -8.18, 18.89], [1.46, -2.5, 18.89], [2.93, -4.2, 19.35], [-2.93, -7.85, 20.61], [-5.78, -6.09, 22.15], [2.97, -3.87, 24.09], [4.4, -5.63, 24.31], [7.35, -5.68, 23.88], [-2.9, -7.37, 24.46], [6.12, -5.34, 25.76], [-0.02, -7.79, 6.95], [2.91, -5.8, 8.29], [-1.48, -7.51, 8.67], [1.44, -7.51, 8.68], [2.9, -9.22, 9.03], [-0.02, -7.23, 10.4], [0.0, -11.02, 12.07], [2.93, -8.99, 13.34], [-4.39, -5.01, 13.79], [-7.31, -5.01, 13.79], [-0.0, -6.7, 14.25], [0.0, -10.35, 15.51], [2.93, -8.52, 17.17], [-0.0, -6.49, 18.44], [1.46, -8.18, 18.89], [-1.46, -8.18, 18.89], [0.0, -9.88, 19.35], [2.93, -7.85, 20.61], [0.15, -5.9, 22.51], [0.02, -9.69, 23.34], [-7.32, -5.72, 23.79], [-4.41, -5.73, 23.95], [2.93, -7.28, 24.86], [-5.96, -5.38, 25.57], [-0.54, -4.09, 49.05], [2.3, -3.44, 49.05], [-2.41, -4.48, 48.08], [0.88, -3.77, 47.93], [-3.01, -2.65, 47.15], [0.39, -2.04, 47.14], [2.55, -3.48, 46.35], [-0.78, -4.05, 46.34], [-1.31, -2.34, 45.62], [1.98, -1.64, 45.27], [-0.03, -1.75, 44.42], [-2.59, -2.94, 44.42], [-0.4, -4.33, 43.57], [2.18, -3.2, 43.57], [-2.4, -4.48, 42.71], [0.89, -3.77, 42.35], [-3.01, -2.64, 41.59], [0.41, -2.06, 41.59], [2.6, -3.47, 40.92], [-0.82, -4.06, 40.91], [-1.3, -2.35, 40.15], [1.99, -1.64, 39.79], [-0.01, -1.78, 38.94], [-2.6, -2.9, 38.93], [-0.4, -4.33, 38.13], [2.18, -3.2, 38.13], [-2.4, -4.48, 37.27], [0.89, -3.77, 36.92], [-3.01, -2.64, 36.16], [0.41, -2.06, 36.16], [2.6, -3.47, 35.48], [-0.82, -4.06, 35.48], [-1.3, -2.35, 34.72], [1.99, -1.64, 34.36], [-0.01, -1.78, 33.5], [-2.6, -2.9, 33.5], [-0.39, -4.36, 32.63], [2.16, -3.17, 32.64], [-2.4, -4.48, 31.8], [0.89, -3.76, 31.44], [-2.95, -2.64, 30.71], [0.34, -2.06, 30.71], [2.56, -3.44, 29.94], [-0.8, -4.08, 29.89], [-1.31, -2.35, 29.12], [1.97, -1.63, 28.96], [0.1, -2.01, 28.0], [-2.72, -2.7, 28.0], [3.85, -6.93, 49.05], [6.69, -6.28, 49.05], [1.98, -7.32, 48.08], [5.27, -6.61, 47.93], [1.38, -5.49, 47.15], [4.78, -4.88, 47.14], [6.94, -6.32, 46.35], [3.61, -6.89, 46.34], [3.08, -5.18, 45.62], [6.37, -4.48, 45.27], [4.36, -4.59, 44.42], [1.8, -5.78, 44.42], [3.98, -7.17, 43.57], [6.57, -6.04, 43.57], [1.98, -7.32, 42.71], [5.28, -6.61, 42.35], [1.38, -5.48, 41.59], [4.79, -4.9, 41.59], [6.99, -6.31, 40.92], [3.57, -6.9, 40.91], [3.08, -5.19, 40.15], [6.38, -4.48, 39.79], [4.37, -4.62, 38.94], [1.79, -5.74, 38.93], [3.98, -7.17, 38.13], [6.57, -6.04, 38.13], [1.98, -7.32, 37.27], [5.28, -6.61, 36.92], [1.38, -5.48, 36.16], [4.79, -4.9, 36.16], [6.99, -6.31, 35.48], [3.57, -6.9, 35.48], [3.08, -5.19, 34.72], [6.38, -4.48, 34.36], [4.37, -4.62, 33.5], [1.79, -5.74, 33.5], [4.0, -7.2, 32.64], [6.56, -6.01, 32.63], [1.98, -7.31, 31.81], [5.28, -6.61, 31.44], [1.43, -5.47, 30.73], [4.73, -4.9, 30.74], [6.96, -6.3, 29.89], [3.6, -6.91, 29.93], [3.08, -5.18, 29.19], [6.38, -4.47, 28.94], [4.46, -4.79, 28.05], [1.71, -5.55, 28.04], [-7.12, -5.51, 49.05], [-4.28, -4.86, 49.05], [-0.22, -0.22, 48.08], [-5.7, -5.19, 47.93], [-0.82, -9.75, 47.15], [2.59, -9.14, 47.14], [-4.03, -4.9, 46.35], [-7.36, -5.47, 46.34], [0.89, -9.44, 45.62], [-4.6, -3.06, 45.27], [2.17, -8.85, 44.42], [-0.39, -10.04, 44.42], [-6.99, -5.75, 43.57], [-4.4, -4.62, 43.57], [-0.21, -0.22, 42.71], [-5.69, -5.19, 42.35], [-0.82, -9.74, 41.59], [2.6, -9.16, 41.59], [-3.98, -4.89, 40.92], [-7.4, -5.48, 40.91], [0.89, -9.45, 40.15], [-4.59, -3.06, 39.79], [2.18, -8.88, 38.94], [-0.4, -10.0, 38.93], [-6.99, -5.75, 38.13], [-4.4, -4.62, 38.13], [-0.21, -0.22, 37.27], [-5.69, -5.19, 36.92], [-0.82, -9.74, 36.16], [2.6, -9.16, 36.16], [-3.98, -4.89, 35.48], [-7.4, -5.48, 35.48], [0.89, -9.45, 34.72], [-4.59, -3.06, 34.36], [2.18, -8.88, 33.5], [-0.4, -10.0, 33.5], [-6.98, -5.78, 32.63], [-4.41, -4.59, 32.63], [-0.21, -0.21, 31.8], [-5.69, -5.18, 31.44], [-0.76, -9.73, 30.71], [2.54, -9.15, 30.73], [-4.02, -4.88, 29.91], [-7.38, -5.49, 29.9], [0.89, -9.43, 29.15], [-4.59, -3.05, 28.97], [2.3, -9.06, 28.03], [-0.51, -9.75, 28.0], [-2.73, -8.35, 49.05], [0.11, -7.7, 49.05], [4.17, -3.06, 48.08], [-1.31, -8.03, 47.93], [-5.2, -6.91, 47.15], [-1.8, -6.3, 47.14], [0.36, -7.74, 46.35], [-2.97, -8.31, 46.34], [-3.5, -6.6, 45.62], [-0.21, -5.9, 45.27], [-2.22, -6.01, 44.42], [-4.78, -7.2, 44.42], [-2.6, -8.59, 43.57], [-0.02, -7.46, 43.57], [4.18, -3.06, 42.71], [-1.31, -8.03, 42.35], [-5.21, -6.9, 41.59], [-1.79, -6.32, 41.59], [0.41, -7.73, 40.92], [-3.01, -8.32, 40.91], [-3.5, -6.61, 40.15], [-0.21, -5.9, 39.79], [-2.21, -6.04, 38.94], [-4.79, -7.16, 38.93], [-2.6, -8.59, 38.13], [-0.02, -7.46, 38.13], [4.18, -3.06, 37.27], [-1.31, -8.03, 36.92], [-5.21, -6.9, 36.16], [-1.79, -6.32, 36.16], [0.41, -7.73, 35.48], [-3.01, -8.32, 35.48], [-3.5, -6.61, 34.72], [-0.21, -5.9, 34.36], [-2.21, -6.04, 33.5], [-4.79, -7.16, 33.5], [-2.58, -8.62, 32.64], [-0.03, -7.43, 32.64], [4.18, -3.05, 31.81], [-1.31, -8.03, 31.44], [-5.16, -6.89, 30.73], [-1.85, -6.32, 30.72], [0.38, -7.7, 29.92], [-2.99, -8.35, 29.93], [-3.51, -6.63, 29.16], [-0.22, -5.9, 28.93], [-2.12, -6.3, 28.02], [-4.91, -7.01, 28.04]], "relaxed_positions_A": [[-2.94, -2.11, 6.95], [-0.02, -0.12, 8.29], [4.37, -7.51, 8.67], [-1.48, -1.83, 8.68], [-0.02, -3.54, 9.03], [5.83, -7.23, 10.4], [-2.93, -5.34, 12.07], [0.0, -3.31, 13.34], [1.46, -5.01, 13.79], [-1.46, -5.01, 13.79], [5.85, -6.7, 14.25], [-2.93, -4.67, 15.51], [0.0, -2.84, 17.17], [5.85, -6.49, 18.44], [-1.46, -2.5, 18.89], [4.39, -8.18, 18.89], [-2.93, -4.2, 19.35], [0.0, -2.17, 20.61], [5.66, -5.95, 22.39], [-2.97, -3.97, 23.55], [-1.49, -5.62, 24.05], [1.49, -5.56, 24.33], [0.03, -1.72, 24.25], [-0.16, -5.17, 25.85], [2.91, -2.11, 6.95], [-2.94, -5.8, 8.29], [1.44, -1.83, 8.67], [-4.41, -7.51, 8.68], [-2.95, -9.22, 9.03], [-5.87, -7.23, 10.4], [2.93, -5.34, 12.07], [-2.93, -8.99, 13.34], [7.31, -5.01, 13.79], [4.39, -5.01, 13.79], [-5.85, -6.7, 14.25], [2.93, -4.67, 15.51], [-2.93, -8.52, 17.17], [-5.85, -6.49, 18.44], [-4.39, -8.18, 18.89], [1.46, -2.5, 18.89], [2.93, -4.2, 19.35], [-2.93, -7.85, 20.61], [-5.78, -6.07, 22.13], [2.97, -3.85, 24.06], [4.42, -5.61, 24.28], [7.36, -5.68, 23.9], [-2.9, -7.37, 24.43], [6.12, -5.34, 25.77], [-0.02, -7.79, 6.95], [2.91, -5.8, 8.29], [-1.48, -7.51, 8.67], [1.44, -7.51, 8.68], [2.9, -9.22, 9.03], [-0.02, -7.23, 10.4], [0.0, -11.02, 12.07], [2.93, -8.99, 13.34], [-4.39, -5.01, 13.79], [-7.31, -5.01, 13.79], [0.0, -6.7, 14.25], [0.0, -10.35, 15.51], [2.93, -8.52, 17.17], [0.0, -6.49, 18.44], [1.46, -8.18, 18.89], [-1.46, -8.18, 18.89], [0.0, -9.88, 19.35], [2.93, -7.85, 20.61], [0.16, -5.91, 22.49], [0.02, -9.67, 23.37], [-7.3, -5.69, 23.79], [-4.39, -5.72, 23.91], [2.94, -7.27, 24.81], [-5.92, -5.34, 25.55], [-0.54, -4.09, 48.99], [2.3, -3.44, 48.99], [-2.42, -4.48, 48.03], [0.88, -3.77, 47.87], [-3.01, -2.65, 47.09], [0.39, -2.04, 47.08], [2.55, -3.48, 46.29], [-0.78, -4.05, 46.29], [-1.31, -2.35, 45.56], [1.98, -1.64, 45.21], [-0.03, -1.75, 44.37], [-2.59, -2.94, 44.37], [-0.41, -4.33, 43.51], [2.17, -3.2, 43.51], [-2.41, -4.48, 42.65], [0.88, -3.77, 42.29], [-3.02, -2.64, 41.53], [0.4, -2.06, 41.53], [2.6, -3.48, 40.86], [-0.82, -4.06, 40.85], [-1.31, -2.35, 40.09], [1.98, -1.64, 39.74], [-0.02, -1.78, 38.88], [-2.6, -2.91, 38.87], [-0.41, -4.33, 38.07], [2.17, -3.2, 38.08], [-2.41, -4.48, 37.22], [0.88, -3.77, 36.86], [-3.02, -2.64, 36.1], [0.4, -2.06, 36.1], [2.6, -3.48, 35.42], [-0.82, -4.06, 35.42], [-1.31, -2.35, 34.66], [1.98, -1.64, 34.3], [-0.02, -1.78, 33.45], [-2.6, -2.91, 33.44], [-0.41, -4.37, 32.62], [2.17, -3.16, 32.63], [-2.41, -4.48, 31.77], [0.88, -3.76, 31.44], [-2.97, -2.64, 30.7], [0.34, -2.06, 30.7], [2.57, -3.45, 29.95], [-0.81, -4.08, 29.89], [-1.31, -2.35, 29.11], [1.97, -1.64, 29.01], [0.12, -2.01, 28.02], [-2.74, -2.7, 28.01], [3.84, -6.93, 48.99], [6.68, -6.28, 48.99], [1.97, -7.32, 48.03], [5.26, -6.61, 47.87], [1.37, -5.49, 47.09], [4.77, -4.88, 47.08], [6.93, -6.32, 46.29], [3.6, -6.89, 46.29], [3.08, -5.19, 45.56], [6.37, -4.48, 45.21], [4.36, -4.59, 44.37], [1.79, -5.78, 44.37], [3.98, -7.17, 43.51], [6.56, -6.04, 43.51], [1.98, -7.32, 42.65], [5.27, -6.61, 42.29], [1.37, -5.48, 41.53], [4.79, -4.9, 41.53], [6.98, -6.32, 40.86], [3.56, -6.9, 40.85], [3.08, -5.19, 40.09], [6.37, -4.48, 39.74], [4.37, -4.62, 38.88], [1.79, -5.75, 38.87], [3.98, -7.17, 38.07], [6.56, -6.04, 38.08], [1.98, -7.32, 37.22], [5.27, -6.61, 36.86], [1.37, -5.48, 36.1], [4.79, -4.9, 36.1], [6.98, -6.32, 35.42], [3.56, -6.9, 35.42], [3.08, -5.19, 34.66], [6.37, -4.48, 34.3], [4.37, -4.62, 33.45], [1.79, -5.75, 33.44], [3.98, -7.21, 32.62], [6.57, -6.0, 32.61], [1.98, -7.31, 31.78], [5.27, -6.61, 31.44], [1.41, -5.48, 30.72], [4.75, -4.9, 30.72], [6.96, -6.3, 29.89], [3.59, -6.92, 29.93], [3.08, -5.18, 29.18], [6.38, -4.47, 28.97], [4.47, -4.79, 28.07], [1.68, -5.54, 28.06], [-7.13, -5.51, 48.99], [-4.29, -4.86, 48.99], [-0.22, -0.22, 48.03], [-5.71, -5.19, 47.87], [-0.82, -9.75, 47.09], [2.58, -9.14, 47.08], [-4.04, -4.9, 46.29], [-7.37, -5.47, 46.29], [0.88, -9.45, 45.56], [-4.6, -3.06, 45.21], [2.16, -8.85, 44.37], [-0.4, -10.04, 44.37], [-6.99, -5.75, 43.51], [-4.41, -4.62, 43.51], [-0.22, -0.22, 42.65], [-5.7, -5.19, 42.29], [-0.82, -9.74, 41.53], [2.6, -9.16, 41.53], [-3.99, -4.9, 40.86], [-7.41, -5.48, 40.85], [0.88, -9.45, 40.09], [-4.6, -3.06, 39.74], [2.17, -8.88, 38.88], [-0.41, -10.01, 38.87], [-6.99, -5.75, 38.07], [-4.41, -4.62, 38.08], [-0.22, -0.22, 37.22], [-5.7, -5.19, 36.86], [-0.82, -9.74, 36.1], [2.6, -9.16, 36.1], [-3.99, -4.9, 35.42], [-7.41, -5.48, 35.42], [0.88, -9.45, 34.66], [-4.6, -3.06, 34.3], [2.17, -8.88, 33.45], [-0.41, -10.01, 33.44], [-6.99, -5.79, 32.62], [-4.41, -4.58, 32.62], [-0.21, -0.21, 31.77], [-5.7, -5.18, 31.44], [-0.78, -9.73, 30.7], [2.55, -9.15, 30.71], [-4.01, -4.88, 29.91], [-7.4, -5.49, 29.91], [0.89, -9.43, 29.14], [-4.59, -3.05, 29.01], [2.32, -9.08, 28.04], [-0.53, -9.75, 28.02], [-2.74, -8.35, 48.99], [0.1, -7.7, 48.99], [4.17, -3.06, 48.03], [-1.32, -8.03, 47.87], [-5.21, -6.91, 47.09], [-1.81, -6.3, 47.08], [0.35, -7.74, 46.29], [-2.98, -8.31, 46.29], [-3.51, -6.61, 45.56], [-0.21, -5.9, 45.21], [-2.22, -6.01, 44.37], [-4.79, -7.2, 44.37], [-2.6, -8.59, 43.51], [-0.02, -7.46, 43.51], [4.17, -3.06, 42.65], [-1.31, -8.03, 42.29], [-5.21, -6.9, 41.53], [-1.79, -6.32, 41.53], [0.4, -7.74, 40.86], [-3.02, -8.32, 40.85], [-3.5, -6.61, 40.09], [-0.21, -5.9, 39.74], [-2.21, -6.04, 38.88], [-4.8, -7.17, 38.87], [-2.6, -8.59, 38.07], [-0.02, -7.46, 38.08], [4.17, -3.06, 37.22], [-1.31, -8.03, 36.86], [-5.21, -6.9, 36.1], [-1.79, -6.32, 36.1], [0.4, -7.74, 35.42], [-3.02, -8.32, 35.42], [-3.5, -6.61, 34.66], [-0.21, -5.9, 34.3], [-2.21, -6.04, 33.45], [-4.8, -7.17, 33.44], [-2.6, -8.63, 32.62], [-0.02, -7.42, 32.62], [4.17, -3.06, 31.78], [-1.31, -8.03, 31.43], [-5.18, -6.9, 30.72], [-1.84, -6.32, 30.71], [0.39, -7.71, 29.91], [-3.01, -8.35, 29.93], [-3.52, -6.63, 29.15], [-0.23, -5.9, 28.96], [-2.11, -6.3, 28.04], [-4.94, -7.0, 28.05]], "largest_force_eV_per_A": 0.014}, "run_times": ["structure search with the learned potential PET-MAD and D3 (264 atoms): 780 s on 16 vCPUs (AMD EPYC).", "r²SCAN+rVV10 potentials and edges of a bulk crystal in our DFT code (6 atoms): 6 s on 16 vCPUs (AMD EPYC).", "HSE06 band edges of a bulk crystal in our DFT code (6 atoms): 11 s on 16 vCPUs (AMD EPYC).", "r²SCAN+rVV10 potentials and edges of a bulk crystal in our DFT code (12 atoms): 5 s on 16 vCPUs (AMD EPYC).", "HSE06 band edges of a bulk crystal in our DFT code (12 atoms): 39 s on 16 vCPUs (AMD EPYC).", "r²SCAN+rVV10 relaxation of a slab in our DFT code, 2 runs (192 to 264 atoms): 767 to 3,688 s each on 16 vCPUs (AMD EPYC).", "r²SCAN+rVV10 single point of a slab in our DFT code, 2 runs (192 to 264 atoms): 349 to 1,555 s each on 16 vCPUs (AMD EPYC).", "r²SCAN+rVV10 relaxation of a slab in our DFT code (72 atoms): 58 s on 16 vCPUs (AMD EPYC).", "r²SCAN+rVV10 single point of a slab in our DFT code (72 atoms): 49 s on 16 vCPUs (Intel Xeon)."]}